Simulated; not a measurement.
{"formula": "CaTi2O5", "space_group": "Pbam", "property": "Raman spectrum", "method": {"name": "harmonic modes at Γ, from force constants, Born charges and Raman tensors by perturbation theory in r²SCAN, with Placzek's formula for a powder's areas at 532 nm and 300 K, off resonance", "program": "The DFT code, with our own scripts for the modes, their symmetries and their areas", "known_error": "In our tests on 40 insulators, half of 110 measured Raman lines were met within 1.4%, and nine in ten within 7%; the line of largest area was the one that is measured strongest in 8 of 10 crystals (whose spectra we took from memory), and no efficiency was set against a measured one."}, "notes": ["Strongest means of largest area. Widths aren't calculated, and a narrow line may stand taller.", "Only a few kinds of bond are examined in naming a mode's motion, so it may also stretch others.", "The remaining notes are on the crystal's structure and ground state.", "In a wide-gap oxide of Ti, V, Nb, Ta, Mo or W, the gap in r²SCAN is typically 0 to 15% below the measured edge of absorption, by our tests."], "structure": {"cell": {"a": 7.559, "b": 8.531, "c": 5.854}, "sites": [["Ca", "4g", 0.1362, 0.3353, 0], ["Ti", "4e", 0, 0, 0.2407], ["Ti", "4h", 0.1152, 0.6424, 0.5], ["O", "4f", 0, 0.5, 0.2871], ["O", "4g", 0.1566, 0.0564, 0], ["O", "4h", 0.1585, 0.0742, 0.5], ["O", "8i", 0.1046, 0.7946, 0.2606]], "relaxed_in": "r²SCAN", "starting_structure": "a guess, made by putting other elements into another crystal's structure, and relaxing or resizing it with learned potentials"}, "values": {"lines_allowed_by_symmetry": 48, "strongest_line_cm-1": 637, "strongest_line_percent_of_area": 25, "strongest_line_efficiency_1e-9_per_cm_per_sr": 360, "total_efficiency_1e-9_per_cm_per_sr": 1400, "lines": [{"frequency_cm-1": 102, "symmetry": "B3g", "area_percent_of_strongest": 5, "kinetic_energy_and_motion": "Ti 59%, O 40%"}, {"frequency_cm-1": 117, "symmetry": "B2g", "area_percent_of_strongest": "<1", "kinetic_energy_and_motion": "Ti 40%, O 32%, Ca 27%"}, {"frequency_cm-1": 132, "symmetry": "B3g", "area_percent_of_strongest": 11, "kinetic_energy_and_motion": "Ca 45%, O 37%, Ti 18%"}, {"frequency_cm-1": 134, "symmetry": "B2g", "area_percent_of_strongest": 7, "kinetic_energy_and_motion": "Ti 83%"}, {"frequency_cm-1": 160, "symmetry": "B3g", "area_percent_of_strongest": "<1", "kinetic_energy_and_motion": "Ti 86%"}, {"frequency_cm-1": 164, "symmetry": "B2g", "area_percent_of_strongest": "<1", "kinetic_energy_and_motion": "Ti 62%, Ca 31%"}, {"frequency_cm-1": 166, "symmetry": "Ag", "area_percent_of_strongest": 4, "kinetic_energy_and_motion": "Ca 97%"}, {"frequency_cm-1": 175, "symmetry": "B1g", "area_percent_of_strongest": 11, "kinetic_energy_and_motion": "O 87%"}, {"frequency_cm-1": 184, "symmetry": "Ag", "area_percent_of_strongest": 6, "kinetic_energy_and_motion": "O 57%, Ca 33%"}, {"frequency_cm-1": 193, "symmetry": "B2g", "area_percent_of_strongest": 8, "kinetic_energy_and_motion": "O 68%, Ti 27%"}, {"frequency_cm-1": 203, "symmetry": "B1g", "area_percent_of_strongest": "<1", "kinetic_energy_and_motion": "Ca 83%"}, {"frequency_cm-1": 210, "symmetry": "B3g", "area_percent_of_strongest": 13, "kinetic_energy_and_motion": "Ca 50%, Ti 33%, O 18%"}, {"frequency_cm-1": 230, "symmetry": "B3g", "area_percent_of_strongest": 14, "kinetic_energy_and_motion": "O 68%, Ti 32%"}, {"frequency_cm-1": 237, "symmetry": "B1g", "area_percent_of_strongest": "<1", "kinetic_energy_and_motion": "Ca 82%"}, {"frequency_cm-1": 240, "symmetry": "B2g", "area_percent_of_strongest": 4, "kinetic_energy_and_motion": "O 66%, Ca 23%"}, {"frequency_cm-1": 243, "symmetry": "Ag", "area_percent_of_strongest": 2, "kinetic_energy_and_motion": "Ca 56%, O 43%"}, {"frequency_cm-1": 256, "symmetry": "B3g", "area_percent_of_strongest": 5, "kinetic_energy_and_motion": "O 91%"}, {"frequency_cm-1": 282, "symmetry": "B2g", "area_percent_of_strongest": 12, "kinetic_energy_and_motion": "O 84%"}, {"frequency_cm-1": 284, "symmetry": "Ag", "area_percent_of_strongest": "<1", "kinetic_energy_and_motion": "Ti 63%, O 36%"}, {"frequency_cm-1": 287, "symmetry": "B1g", "area_percent_of_strongest": 2, "kinetic_energy_and_motion": "Ti 52%, O 42%"}, {"frequency_cm-1": 323, "symmetry": "Ag", "area_percent_of_strongest": 1, "kinetic_energy_and_motion": "O 74%, Ti 20%"}, {"frequency_cm-1": 324, "symmetry": "B1g", "area_percent_of_strongest": 3, "kinetic_energy_and_motion": "O 67%, Ti 23%"}, {"frequency_cm-1": 374, "symmetry": "Ag", "area_percent_of_strongest": 4, "kinetic_energy_and_motion": "O 54%, Ti 40%"}, {"frequency_cm-1": 390, "symmetry": "B1g", "area_percent_of_strongest": 3, "kinetic_energy_and_motion": "O 57%, Ti 43%"}, {"frequency_cm-1": 404, "symmetry": "Ag", "area_percent_of_strongest": 5, "kinetic_energy_and_motion": "O 93%"}, {"frequency_cm-1": 408, "symmetry": "B3g", "area_percent_of_strongest": 5, "kinetic_energy_and_motion": "O 73%, Ti 27%; stretches Ti–O"}, {"frequency_cm-1": 417, "symmetry": "B1g", "area_percent_of_strongest": 6, "kinetic_energy_and_motion": "O 87%"}, {"frequency_cm-1": 425, "symmetry": "B2g", "area_percent_of_strongest": 50, "kinetic_energy_and_motion": "O 99%; stretches Ti–O"}, {"frequency_cm-1": 446, "symmetry": "B3g", "area_percent_of_strongest": 2, "kinetic_energy_and_motion": "O 87%; stretches Ti–O"}, {"frequency_cm-1": 449, "symmetry": "B2g", "area_percent_of_strongest": 2, "kinetic_energy_and_motion": "O 93%; stretches Ti–O"}, {"frequency_cm-1": 451, "symmetry": "Ag", "area_percent_of_strongest": 33, "kinetic_energy_and_motion": "Ti 72%, O 28%"}, {"frequency_cm-1": 455, "symmetry": "B2g", "area_percent_of_strongest": 6, "kinetic_energy_and_motion": "O 82%, Ti 16%; stretches Ti–O"}, {"frequency_cm-1": 457, "symmetry": "Ag", "area_percent_of_strongest": 16, "kinetic_energy_and_motion": "O 70%, Ti 29%"}, {"frequency_cm-1": 465, "symmetry": "B3g", "area_percent_of_strongest": 4, "kinetic_energy_and_motion": "O 99%; stretches Ti–O"}, {"frequency_cm-1": 472, "symmetry": "B1g", "area_percent_of_strongest": 1, "kinetic_energy_and_motion": "O 81%, Ti 19%"}, {"frequency_cm-1": 475, "symmetry": "B2g", "area_percent_of_strongest": 8, "kinetic_energy_and_motion": "O 60%, Ti 39%; stretches Ti–O"}, {"frequency_cm-1": 498, "symmetry": "B3g", "area_percent_of_strongest": 6, "kinetic_energy_and_motion": "O 77%, Ti 23%; stretches Ti–O"}, {"frequency_cm-1": 503, "symmetry": "B1g", "area_percent_of_strongest": "<1", "kinetic_energy_and_motion": "Ti 85%"}, {"frequency_cm-1": 522, "symmetry": "B3g", "area_percent_of_strongest": "<1", "kinetic_energy_and_motion": "O 99%; stretches Ti–O"}, {"frequency_cm-1": 530, "symmetry": "B2g", "area_percent_of_strongest": 4, "kinetic_energy_and_motion": "O 99%; stretches Ti–O"}, {"frequency_cm-1": 598, "symmetry": "Ag", "area_percent_of_strongest": 6, "kinetic_energy_and_motion": "O 87%; stretches Ti–O"}, {"frequency_cm-1": 615, "symmetry": "B1g", "area_percent_of_strongest": "<1", "kinetic_energy_and_motion": "O 87%; stretches Ti–O"}, {"frequency_cm-1": 637, "symmetry": "Ag", "area_percent_of_strongest": 100, "kinetic_energy_and_motion": "O 90%; stretches Ti–O"}, {"frequency_cm-1": 647, "symmetry": "B1g", "area_percent_of_strongest": 3, "kinetic_energy_and_motion": "O 86%; stretches Ti–O"}, {"frequency_cm-1": 682, "symmetry": "Ag", "area_percent_of_strongest": 23, "kinetic_energy_and_motion": "O 75%, Ti 25%; stretches Ti–O"}, {"frequency_cm-1": 782, "symmetry": "B1g", "area_percent_of_strongest": "<1", "kinetic_energy_and_motion": "O 92%; stretches Ti–O"}, {"frequency_cm-1": 828, "symmetry": "Ag", "area_percent_of_strongest": 3, "kinetic_energy_and_motion": "O 93%; stretches Ti–O"}, {"frequency_cm-1": 848, "symmetry": "B1g", "area_percent_of_strongest": 1, "kinetic_energy_and_motion": "O 83%, Ti 17%; stretches Ti–O"}], "optical_modes_by_where_symmetry_allows_them": {"Raman": "13Ag + 13B1g + 11B2g + 11B3g", "infrared": "8B1u + 14B2u + 14B3u", "neither Raman nor infrared": "9Au"}, "mean_electronic_permittivity": 4.86}, "ground_state": {"method": "r²SCAN", "program": "dft", "energy_above_hull_meV_per_atom": 0, "magnetic_order": "none"}, "notes_on_the_results": {"notes": ["In the vibration at 637 cm⁻¹, with the largest move of an atom taken as 0.1 Å, the first-order changes of length include −0.07 to +0.11 Å for Ti–O (1.81 to 2.03 Å long, and changing most at 1.81) and −0.04 to +0.01 Å for Ca–O (2.38 to 2.62 Å long, and changing most at 2.42).", "For the three strongest lines, the sites with at least 15% of the kinetic energy are: O2 (33%), O3 (21%) and O4 (21%) in the Ag line at 637 cm⁻¹; O3 (89%) in the B2g line at 425 cm⁻¹; Ti1 (71%) in the Ag line at 451 cm⁻¹. An element's sites are numbered in the structure's order.", "A separate calculation of its harmonic spectrum, by frozen waves, found no imaginary mode at its own wavevectors."]}, "run_times": {"this_property": ["r²SCAN DFPT Γ-point phonons, permittivity and Born charges with their ground state (32 atoms, 24 k-points, further k-points of its own for the field's response): 92 s on 16 vCPUs (AMD EPYC).", "r²SCAN DFPT Raman tensors and χ⁽²⁾ with their ground state (32 atoms, 12 k-points, 36-point k-mesh for the density and further k-points of its own for the field's response): 2.8 min on 16 vCPUs (AMD EPYC).", "Together these used 70 vCPU-minutes."]}}